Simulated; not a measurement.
{"material": "P2₁/c TaON(100) on R-3 ZnPtF₆(01-12)", "family": "junctions of semiconductors and insulators", "design": {"substrate": "ZnPtF6", "film": "TaON", "fit": 1}, "method": "One abrupt interface between two stoichiometric slabs in vacuum, at 0 K, with the film strained to the substrate. Indices are on the axes of each space group's standard setting. Each crystal was relaxed beforehand in r²SCAN+rVV10 in VASP. The learned potential PET-MAD ranked its faces and endings, and with D3 chose the arrangement, and but for magnetic metals and some other magnets set the film's thinning and inner displacements and each slab's far face, which DFT holds as they are. r²SCAN+rVV10 in our DFT code (PAW, 480 eV, dipole correction) relaxed up to 6 Å on each side of the interface, and the same atoms of each slab alone, for up to three pairs of endings. The values are those of the pair with the highest work of separation less the cost of its two cuts, which is the potential's less what the bare slabs gain in DFT. Band edges are those of the unstrained bulk crystals in HSE06, plus any spin–orbit shift from r²SCAN in VASP, lined up by the atoms' potentials in each slab's middle, and followed to the interface along any field there.", "check_against_measurements": {"summary": "The valence offsets were compared with published measurements on 103 pairs, whatever face was measured, and the conduction offsets on 40, many of them derived from measured gaps. They were 0.91 and 0.93 eV off (root mean square). Half of the valence offsets were within 0.38 eV, but 19 missed by over 1 eV, and the worst by 3.9 eV. Sorted afterwards, those with a face that is said to be made neutral by a partly filled plane, or with a warning of a field, did no better than predicting no change, and those with a gap of over 6 eV were about 1.2 eV off. The work and the dipole are unchecked. About a fifth of the library was added after this comparison: most of its magnets, ordered alloys and semimetals, every crystal of over 24 atoms, and those with Pr, Nd or a noble gas.", "properties": {"valence offset": {"bar": "missed, with a mean error in a change of 0.92 eV, against a bar of 0.35 and 1.76 for predicting no change", "least_change_taken_as_resolved": "0.95 eV"}, "conduction offset": {"bar": "missed, with a mean error in a change of 0.70 eV, against a bar of 0.35 and 1.42 for predicting no change", "least_change_taken_as_resolved": "0.95 eV"}}}, "known_limit": "Our DFT code often warns that a k-mesh, which is shifted off Γ, lacks the crystal's symmetry. For 107 bulk crystals with that warning, the HSE06 gaps were within 0.1 eV of VASP's. Its effect on the slabs is untested.", "warnings": ["Nothing tests how far the two crystals would react in time, or whether this interface could be grown. Other faces, endings or oxygen contents can give very different values."], "caution": "Some of these results are doubtful; see the notes after them.", "substrate": {"formula": "ZnPtF6", "space_group": "R-3", "lattice_lengths_A": [4.885, 4.885, 13.763], "face": "(01-12)", "cells_in_the_ending": 1, "outer_planes_before_relaxing": "F, F₂ at 1.2 Å, ZnPt at 1.8 Å, F₂ at 2.4 Å (the cut goes through a plane of F₂, and leaves it partly filled, with F)", "on_the_relaxed_bare_face": "each element's outermost atom lies at a depth of 0.0 Å for F, 1.7 Å for Pt and 1.9 Å for Zn", "hse06_gap_eV": 4.27, "r2scan_rvv10_gap_without_spin_orbit_coupling_eV": 2.73, "spin_orbit_coupling_included": true, "bare_ionisation_energy_eV": 10.16, "bare_electron_affinity_eV": 5.9}, "film": {"formula": "TaON", "space_group": "P2_1/c", "lattice_lengths_A": [4.957, 5.031, 5.174], "face": "(100)", "cells_in_the_ending": 1, "outer_planes_before_relaxing": "O₂, Ta₂ at 1.1 Å, N₂ at 1.9 Å, N₂ at 2.4 Å", "on_the_relaxed_bare_face": "each element's outermost atom lies at a depth of 0.0 Å for O, 1.1 Å for Ta and 1.7 Å for N", "note": "The lattice lengths are the unstrained crystal's, and the bare levels the strained film's.", "hse06_gap_eV": 3.08, "r2scan_rvv10_gap_without_spin_orbit_coupling_eV": 2.31, "spin_orbit_coupling_included": true, "bare_ionisation_energy_eV": 7.82, "bare_electron_affinity_eV": 4.75}, "fit": "1 cell of TaON(100) on 1 of ZnPtF₆(01-12), with [010] along [2-1-10], in 26.3 Å² and 88 atoms; the film is strained by +4.1% and −2.9% in the plane and +0.2% along its normal", "values": {"valence_offset_eV": 1.25, "conduction_offset_eV": 0.06, "work_of_separation_J_per_m2": 1.15, "shortest_distance_across_A": 2.01, "interface_dipole_eV": -1.09, "alignment": "between types I and II, as the two conduction edges are nearly level"}, "standard_errors": {}, "definitions": {"valence_offset_eV": "The film's valence edge less the substrate's.", "conduction_offset_eV": "The film's conduction edge less the substrate's.", "work_of_separation_J_per_m2": "The energy to part the interface into two relaxed slabs, with the film still strained.", "shortest_distance_across_A": "The shortest distance between an atom of the substrate and one of the film.", "interface_dipole_eV": "How far joining raises the film's levels against the substrate's, from where a common vacuum level puts them."}, "search": ["the learned potential PET-MAD, with D3's dispersion, relaxed 32 placings, and has a work of separation of 1.17 J/m² for this one", "ZnPtF₆ ends, before relaxing and in one cell of its face, in F, F₂ at 1.2 Å, ZnPt at 1.8 Å, F₂ at 2.4 Å (the cut goes through a plane of F₂, and leaves it partly filled, with F)", "TaON ends, before relaxing and in one cell of its face, in O₂, Ta₂ at 1.1 Å, N₂ at 1.9 Å, N₂ at 2.4 Å"], "other_endings": [], "bonding": "shortest distance across 2.01 Å (O–Zn, the film's atom first); contacts within 1.17 times their covalent radii and 0.7 Å of both atoms' shortest: O–Zn 3.8 per nm² at 2.01 Å, Ta–F 3.8 per nm² at 2.08 Å", "structure": {"cell_A": [[4.885, 0.0, 0.0], [0.0, 5.385, 0.0], [0.0, 0.0, 51.2]], "symbols": "F F F Zn Pt F F F F F F Zn Pt F F F F F F Zn Pt F F F F F F Zn Pt F F F F F F Zn Pt F F F O O Ta Ta N N N N Ta Ta O O O O Ta Ta N N N N Ta Ta O O O O Ta Ta N N N N Ta Ta O O O O Ta Ta N N N N Ta Ta O O", "substrate_atoms": 40, "positions_from_the_learned_potential_A": [[3.17, 4.91, 6.88], [0.87, 0.3, 8.05], [1.58, 3.0, 8.03], [0.08, 1.94, 8.79], [2.44, 4.66, 8.61], [3.28, 0.95, 9.16], [4.01, 3.64, 9.13], [1.68, 4.38, 10.43], [0.84, 1.69, 10.58], [3.33, 2.42, 11.7], [4.09, 5.15, 11.72], [2.43, 4.13, 12.28], [0.01, 1.43, 12.32], [0.8, 3.12, 12.88], [1.59, 0.46, 12.89], [4.09, 1.19, 14.07], [3.23, 3.89, 14.14], [0.85, 4.62, 15.32], [1.64, 1.96, 15.33], [0.0, 0.95, 15.91], [2.44, 3.65, 15.91], [3.24, 5.33, 16.48], [4.03, 2.68, 16.5], [1.65, 3.4, 17.67], [0.79, 0.72, 17.74], [3.3, 1.45, 18.92], [4.09, 4.18, 18.93], [2.43, 3.16, 19.46], [0.01, 0.47, 19.52], [0.82, 2.14, 20.11], [1.59, 4.88, 20.08], [4.21, 0.17, 21.32], [3.11, 3.19, 21.37], [0.89, 3.6, 22.78], [1.78, 0.94, 22.44], [0.13, 5.32, 23.27], [2.54, 2.6, 23.09], [3.22, 4.29, 23.87], [4.21, 1.7, 23.31], [2.21, 1.77, 24.85], [2.5, 3.22, 44.32], [2.58, 0.53, 44.32], [1.67, 1.78, 43.18], [3.4, 4.47, 43.19], [0.1, 3.26, 42.61], [0.08, 0.56, 42.61], [2.57, 3.1, 41.82], [2.5, 0.4, 41.82], [1.05, 4.51, 41.22], [4.02, 1.82, 41.22], [0.4, 2.81, 40.08], [4.67, 0.12, 40.08], [2.21, 4.43, 39.46], [2.87, 1.74, 39.46], [1.53, 2.69, 38.35], [3.54, 0.0, 38.35], [0.08, 4.15, 37.62], [0.11, 1.46, 37.61], [2.55, 3.93, 37.03], [2.52, 1.24, 37.04], [1.1, 0.01, 36.31], [3.98, 2.7, 36.31], [0.4, 3.67, 35.16], [4.67, 0.97, 35.16], [2.23, 5.27, 34.59], [2.84, 2.58, 34.59], [1.53, 3.55, 33.45], [3.54, 0.86, 33.45], [0.08, 5.01, 32.72], [0.11, 2.32, 32.71], [2.55, 4.79, 32.13], [2.52, 2.1, 32.14], [1.1, 0.86, 31.41], [3.98, 3.56, 31.41], [0.42, 4.52, 30.29], [4.66, 1.81, 30.28], [2.23, 0.74, 29.69], [2.85, 3.44, 29.7], [1.57, 4.42, 28.54], [3.51, 1.72, 28.53], [0.07, 0.46, 27.85], [0.12, 3.16, 27.92], [2.55, 0.26, 27.19], [2.52, 2.98, 27.21], [1.0, 1.75, 26.5], [4.07, 4.4, 26.56], [0.19, 0.16, 25.34], [4.81, 2.91, 25.47]], "relaxed_positions_A": [[3.17, 4.91, 6.88], [0.87, 0.3, 8.05], [1.58, 3.0, 8.03], [0.08, 1.94, 8.79], [2.44, 4.66, 8.61], [3.28, 0.95, 9.16], [4.01, 3.64, 9.13], [1.68, 4.38, 10.43], [0.84, 1.69, 10.58], [3.33, 2.42, 11.7], [4.09, 5.15, 11.72], [2.43, 4.13, 12.28], [0.01, 1.43, 12.32], [0.8, 3.12, 12.88], [1.59, 0.46, 12.89], [4.09, 1.19, 14.07], [3.23, 3.89, 14.14], [0.85, 4.62, 15.32], [1.64, 1.96, 15.33], [0.0, 0.95, 15.91], [2.44, 3.65, 15.91], [3.24, 5.33, 16.48], [4.03, 2.68, 16.5], [1.65, 3.4, 17.67], [0.79, 0.72, 17.74], [3.3, 1.45, 18.92], [4.09, 4.18, 18.93], [2.43, 3.16, 19.46], [0.0, 0.47, 19.52], [0.8, 2.14, 20.1], [1.58, 4.88, 20.08], [4.22, 0.16, 21.31], [3.12, 3.17, 21.33], [0.89, 3.62, 22.76], [1.77, 0.95, 22.46], [0.16, 5.33, 23.35], [2.54, 2.61, 23.07], [3.23, 4.3, 23.82], [4.21, 1.71, 23.28], [2.22, 1.82, 24.84], [2.5, 3.24, 44.33], [2.58, 0.54, 44.33], [1.68, 1.79, 43.19], [3.41, 4.49, 43.19], [0.11, 3.27, 42.62], [0.09, 0.58, 42.61], [2.57, 3.11, 41.83], [2.51, 0.42, 41.83], [1.06, 4.52, 41.23], [4.03, 1.83, 41.23], [0.41, 2.83, 40.09], [4.67, 0.13, 40.08], [2.21, 4.45, 39.47], [2.87, 1.75, 39.47], [1.54, 2.71, 38.35], [3.54, 0.01, 38.35], [0.08, 4.17, 37.62], [0.11, 1.47, 37.62], [2.56, 3.94, 37.04], [2.53, 1.25, 37.04], [1.1, 0.02, 36.31], [3.98, 2.71, 36.31], [0.41, 3.68, 35.17], [4.68, 0.99, 35.17], [2.23, 5.29, 34.6], [2.85, 2.59, 34.6], [1.54, 3.56, 33.45], [3.54, 0.87, 33.45], [0.08, 5.02, 32.72], [0.11, 2.33, 32.72], [2.56, 4.8, 32.14], [2.53, 2.11, 32.14], [1.1, 0.88, 31.41], [3.98, 3.57, 31.41], [0.42, 4.52, 30.28], [4.66, 1.82, 30.28], [2.23, 0.77, 29.68], [2.86, 3.46, 29.69], [1.58, 4.44, 28.55], [3.52, 1.74, 28.54], [0.08, 0.48, 27.86], [0.13, 3.17, 27.93], [2.56, 0.3, 27.18], [2.53, 3.02, 27.22], [1.01, 1.79, 26.53], [4.08, 4.43, 26.58], [0.21, 0.18, 25.34], [4.81, 2.93, 25.47]], "largest_force_eV_per_A": 0.094}, "notes_on_the_results": {"warnings": ["ZnPtF₆'s bare levels, and so the dipole, are those of its partly filled plane, and may be far from a real surface's. So may the line-up, where the crystals hardly bond."]}, "run_times": ["structure search with the learned potential PET-MAD and D3 (88 atoms): 158 s on 16 vCPUs (Intel Xeon).", "r²SCAN+rVV10 potentials and edges of a bulk crystal in our DFT code, 2 runs (8 to 12 atoms): 6 to 7 s each on 16 vCPUs (AMD EPYC).", "HSE06 band edges of a bulk crystal in our DFT code, 2 runs (8 to 12 atoms): 8 to 16 s each on 16 vCPUs (AMD EPYC, Intel Xeon).", "r²SCAN+rVV10 relaxation of a slab in our DFT code, 3 runs (40 to 88 atoms): 33 to 613 s each on 16 vCPUs (AMD EPYC, Intel Xeon).", "r²SCAN+rVV10 single point of a slab in our DFT code, 3 runs (40 to 88 atoms): 25 to 104 s each on 16 vCPUs (AMD EPYC, Intel Xeon)."]}